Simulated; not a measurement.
{"material": "P4/nmm ZrSiSe(001) on Ia-3 Lu₂O₃(100)", "family": "metals on semiconductors and insulators", "design": {"substrate": "Lu2O3", "film": "ZrSiSe", "fit": 1}, "method": "One abrupt interface between two stoichiometric slabs in vacuum, at 0 K, with the film strained to the substrate. Indices are on the axes of each space group's standard setting. Each crystal was relaxed beforehand in r²SCAN+rVV10 in VASP. The learned potential PET-MAD ranked its faces and endings, and with D3 chose the arrangement, and but for magnetic metals and some other magnets set the film's thinning and inner displacements and each slab's far face, which DFT holds as they are. r²SCAN+rVV10 in our DFT code (PAW, 480 eV, dipole correction) relaxed up to 6 Å on each side of the interface, and the same atoms of each slab alone, for up to three pairs of endings. The values are those of the pair with the highest work of separation less the cost of its two cuts, which is the potential's less what the bare slabs gain in DFT. Band edges are those of the unstrained bulk crystals in HSE06, plus any spin–orbit shift from r²SCAN in VASP, lined up by the atoms' potentials in each slab's middle, and followed to the interface along any field there.", "check_against_measurements": {"summary": "The barriers were compared with published measurements on 249 pairs, whatever face was measured and with a pair's two barriers related by its measured gap, and were 0.45 eV off for electrons and 0.53 for holes (root mean square), with the largest misses on wide gaps. Their differences between two substrates under one metal beat predicting none, though for electrons only narrowly without the gaps of over 5 eV, but those between two metals on one substrate didn't: they were 0.44 eV off against 0.38, though 70% of those measured at 0.2 eV or more had the right sign. The works were compared with those of 62 pairs, mostly from liquid drops on ceramics or glass and then raised by 28% (the median by which the solid metals' calculated surface energies exceed their liquids' measured surface tensions), and were 0.76 J/m² too high on average, most of all on nitrides, SiC and diamond, and their differences were worse than predicting none (1.04 against 0.54 J/m²). The dipole is unchecked. Where two metals' barriers were calculated to differ by 0.65 eV or more, the measured difference was typically a third of that, so a ranking of metals is the calculation's, and may not hold in real contacts. The 25 electron barriers that were calculated at 0.6 eV or less, with 1.5 eV or more for holes, were 0.5 eV too low on average. About a fifth of the library was added after this comparison: most of its magnets, ordered alloys and semimetals, every crystal of over 24 atoms, and those with Pr, Nd or a noble gas. Eleven electron barriers with those metals, seven of them Cr's, were then 0.77 eV off, or 0.43 without Cr on BN, which was 2.2 eV too low. Three more were stopped unfinished.", "properties": {"electron barrier": {"bar": "missed, with an error in a change of substrate of 0.63 eV, against a bar of 0.40 and 1.31 for predicting no change", "least_change_taken_as_resolved": "0.65 eV"}, "hole barrier": {"bar": "missed, with an error in a change of substrate of 0.80 eV, against a bar of 0.40 and 1.71 for predicting no change", "least_change_taken_as_resolved": "0.8 eV"}}, "failed": {"a barrier's change between two metals on one substrate": "an error of 0.44 eV, against a bar of 0.40 and 0.38 for predicting no change", "work of separation": "an error in a change of 1.04 J/m², against a bar of 0.45 and 0.54 for predicting no change"}}, "warnings": ["The 4f electrons of Lu are held in the core, as for a trivalent atom, by pslibrary's PAW files with an added f projector that was set by agreement with VASP.", "Only those faces of Lu₂O₃ that have small cells were tried, so it may have one of lower energy.", "Nothing tests how far the two crystals would react in time, or whether this interface could be grown. Other faces, endings or oxygen contents can give very different values."], "caution": "Some of these results are doubtful; see the notes after them.", "substrate": {"formula": "Lu2O3", "space_group": "Ia-3", "face": "(100)", "cells_in_the_ending": 1, "outer_planes_before_relaxing": "O₂, Lu₂ at 1.2 Å, Lu₂ at 1.6 Å, O₆ at 2.4 Å (the cut goes through a plane of O₈, and leaves it partly filled, with O₂)", "on_the_relaxed_bare_face": "each element's outermost atom lies at a depth of 0.0 Å for O and 1.1 Å for Lu", "hse06_gap_eV": 5.72, "r2scan_rvv10_gap_without_spin_orbit_coupling_eV": 4.64, "spin_orbit_coupling_included": true, "bare_ionisation_energy_eV": 7.8, "bare_electron_affinity_eV": 2.09}, "film": {"formula": "ZrSiSe", "space_group": "P4/nmm", "face": "(001)", "cells_in_the_ending": 1, "outer_planes_before_relaxing": "Se, Zr at 1.0 Å", "on_the_relaxed_bare_face": "each element's outermost atom lies at a depth of 0.0 Å for Se, 1.1 Å for Zr and 3.3 Å for Si", "note": "The lattice lengths are the unstrained crystal's, and the bare levels the strained film's.", "bare_work_function_eV": 4.98}, "fit": "8 cells of ZrSiSe(001) on 1 of Lu₂O₃(100), with [1-10] along [001], in 104.8 Å² and 256 atoms; the film is strained by +0.3% and +0.3% in the plane and −0.3% along its normal", "values": {"electron_barrier_eV": 2.37, "hole_barrier_eV": 3.34, "work_of_separation_J_per_m2": 1.17, "shortest_distance_across_A": 2.02, "interface_dipole_eV": 0.52}, "standard_errors": {}, "definitions": {"electron_barrier_eV": "The substrate's conduction edge less the Fermi level.", "hole_barrier_eV": "The Fermi level less the substrate's valence edge.", "work_of_separation_J_per_m2": "The energy to part the interface into two relaxed slabs, with the film still strained.", "shortest_distance_across_A": "The shortest distance between an atom of the substrate and one of the film.", "interface_dipole_eV": "How far joining raises the film's levels against the substrate's, from where a common vacuum level puts them."}, "search": ["the learned potential PET-MAD, with D3's dispersion, relaxed 32 placings of 2 pairs of endings, and has a work of separation of 1.28 J/m² for this one", "Lu₂O₃ ends, before relaxing and in one cell of its face, in O₂, Lu₂ at 1.2 Å, Lu₂ at 1.6 Å, O₆ at 2.4 Å (the cut goes through a plane of O₈, and leaves it partly filled, with O₂)", "ZrSiSe ends, before relaxing and in one cell of its face, in Se, Zr at 1.0 Å"], "other_endings": ["in the same DFT with Lu₂O₃ ending in O, Lu₂ at 1.2 Å, Lu₂ at 1.6 Å, O₇ at 2.4 Å (the cut goes through a plane of O₈, and leaves it partly filled, with O), which ranks 0.26 J/m² behind: electron barrier 4.02 eV, hole barrier 1.70 eV, dipole +0.79 eV and work of separation 0.98 J/m², with a bare ionisation energy of 5.89 eV for Lu₂O₃ and Zr–O nearest across (its joined cell's furthest atom, of Lu, moved 0.29 Å; less sure, for states deep in a bare slab's gap)"], "bonding": "shortest distance across 2.02 Å (Zr–O, the film's atom first); contacts within 1.17 times their covalent radii and 0.7 Å of both atoms' shortest: Zr–O 1.9 per nm² at 2.02 Å, Se–Lu 7.6 per nm² at 2.85–3.30 Å", "structure": {"cell_A": [[10.239, 0.0, 0.0], [0.0, 10.239, 0.0], [0.0, 0.0, 53.76]], "symbols": "O O Lu Lu Lu Lu O O O O O O O O O O Lu Lu Lu Lu Lu Lu Lu Lu O O O O O O O O O O O O Lu Lu Lu Lu Lu Lu Lu Lu O O O O O O O O O O O O Lu Lu Lu Lu Lu Lu Lu Lu O O O O O O O O O O O O Lu Lu Lu Lu Lu Lu Lu Lu O O O O O O O O O O O O Lu Lu Lu Lu Lu Lu Lu Lu O O O O O O O O O O O O Lu Lu Lu Lu Lu Lu Lu Lu O O O O O O O O O O O O Lu Lu Lu Lu Lu Lu Lu Lu O O O O O O O O O O Lu Lu Lu Lu O O Se Zr Si Si Zr Se Se Zr Si Si Zr Se Se Zr Si Si Zr Se Se Zr Si Si Zr Se Se Zr Si Si Zr Se Se Zr Si Si Zr Se Se Zr Si Si Zr Se Se Zr Si Si Zr Se Se Zr Si Si Zr Se Se Zr Si Si Zr Se Se Zr Si Si Zr Se Se Zr Si Si Zr Se Se Zr Si Si Zr Se Se Zr Si Si Zr Se Se Zr Si Si Zr Se Se Zr Si Si Zr Se", "substrate_atoms": 160, "positions_from_the_learned_potential_A": [[8.83, 6.4, 7.38], [6.52, 3.85, 7.38], [5.66, 2.55, 8.62], [9.7, 7.69, 8.62], [2.56, 0.0, 9.01], [7.68, 5.13, 8.52], [1.32, 8.5, 9.4], [9.05, 3.71, 9.68], [6.3, 6.54, 9.67], [3.8, 1.75, 9.4], [8.67, 9.15, 9.69], [6.69, 1.09, 9.69], [6.23, 3.75, 10.22], [1.27, 1.06, 10.18], [9.13, 6.49, 10.22], [3.85, 9.19, 10.18], [7.54, 7.77, 10.91], [7.82, 2.48, 10.92], [2.59, 2.45, 11.11], [2.53, 7.8, 11.11], [5.23, 0.36, 11.03], [9.99, 4.84, 11.14], [10.13, 9.89, 11.03], [5.37, 5.4, 11.14], [9.19, 1.2, 12.11], [3.98, 3.89, 12.06], [6.17, 9.04, 12.11], [1.14, 6.35, 12.06], [3.57, 1.12, 12.39], [1.54, 9.12, 12.39], [6.74, 6.27, 12.47], [8.62, 3.98, 12.47], [3.92, 6.67, 12.36], [6.39, 1.57, 12.54], [8.97, 8.68, 12.54], [1.2, 3.57, 12.36], [2.56, 5.12, 13.25], [7.68, 0.0, 13.32], [9.9, 2.55, 13.64], [0.3, 7.68, 13.63], [5.46, 7.69, 13.64], [4.81, 2.56, 13.63], [7.68, 5.12, 14.02], [2.56, 0.0, 13.98], [6.35, 3.56, 14.77], [3.89, 8.68, 14.77], [1.23, 1.56, 14.77], [9.01, 6.68, 14.77], [6.68, 9.13, 14.89], [8.68, 1.11, 14.89], [3.56, 4.01, 14.89], [1.56, 6.23, 14.89], [1.11, 9.01, 15.22], [6.23, 6.35, 15.22], [4.01, 1.23, 15.22], [9.13, 3.89, 15.22], [2.56, 2.56, 16.22], [2.56, 7.68, 16.22], [7.68, 7.68, 16.22], [7.68, 2.56, 16.22], [0.0, 5.46, 16.22], [5.12, 9.9, 16.22], [5.12, 4.78, 16.22], [0.0, 0.34, 16.22], [4.01, 6.35, 17.22], [9.13, 9.01, 17.22], [1.11, 3.89, 17.22], [6.23, 1.23, 17.22], [8.68, 6.23, 17.55], [6.68, 4.01, 17.55], [1.56, 1.11, 17.55], [3.56, 9.13, 17.55], [9.01, 1.56, 17.67], [1.23, 6.68, 17.67], [3.89, 3.56, 17.67], [6.35, 8.68, 17.67], [7.68, 0.0, 18.44], [2.56, 5.12, 18.44], [4.78, 7.68, 18.78], [5.46, 2.56, 18.78], [0.34, 2.56, 18.78], [9.9, 7.68, 18.78], [2.56, 0.0, 19.12], [7.68, 5.12, 19.12], [1.23, 8.68, 19.89], [9.01, 3.56, 19.89], [6.35, 6.68, 19.89], [3.89, 1.56, 19.89], [1.56, 4.01, 20.01], [3.56, 6.23, 20.01], [8.68, 9.13, 20.01], [6.68, 1.11, 20.01], [6.23, 3.89, 20.34], [1.11, 1.23, 20.34], [9.13, 6.35, 20.34], [4.01, 9.01, 20.34], [7.68, 7.68, 21.34], [7.68, 2.56, 21.34], [2.56, 2.56, 21.34], [2.56, 7.68, 21.34], [5.12, 0.34, 21.34], [0.0, 4.78, 21.34], [0.0, 9.9, 21.34], [5.12, 5.46, 21.34], [9.13, 1.23, 22.34], [4.01, 3.89, 22.34], [6.23, 9.01, 22.34], [1.11, 6.35, 22.34], [3.56, 1.11, 22.67], [1.56, 9.13, 22.67], [6.68, 6.23, 22.67], [8.68, 4.01, 22.67], [3.89, 6.68, 22.79], [6.35, 1.56, 22.79], [9.01, 8.68, 22.79], [1.23, 3.56, 22.79], [2.56, 5.12, 23.53], [7.68, 0.0, 23.56], [9.93, 2.55, 23.93], [0.34, 7.69, 23.92], [5.42, 7.69, 23.92], [4.78, 2.55, 23.92], [7.68, 5.12, 24.31], [2.56, 10.24, 24.25], [6.32, 3.57, 25.2], [3.86, 8.67, 25.03], [1.26, 1.57, 25.03], [9.04, 6.67, 25.2], [6.67, 9.14, 25.16], [8.69, 1.1, 25.16], [3.5, 3.99, 25.1], [1.62, 6.24, 25.1], [1.06, 9.02, 25.46], [6.24, 6.36, 25.51], [4.06, 1.21, 25.46], [9.12, 3.88, 25.51], [2.66, 2.47, 26.61], [2.46, 7.77, 26.62], [7.65, 7.83, 26.44], [7.71, 2.4, 26.45], [0.22, 5.41, 26.41], [5.06, 9.92, 26.55], [4.9, 4.83, 26.41], [0.06, 0.32, 26.54], [3.99, 6.42, 27.48], [8.96, 9.16, 27.43], [1.13, 3.81, 27.49], [6.4, 1.07, 27.43], [1.52, 1.13, 27.85], [3.59, 9.11, 27.85], [8.97, 1.68, 28.07], [1.2, 6.55, 27.87], [3.92, 3.68, 27.87], [6.39, 8.56, 28.07], [7.68, 10.24, 28.7], [2.56, 5.11, 28.82], [4.66, 7.76, 28.99], [0.46, 2.48, 28.98], [1.42, 3.91, 30.25], [3.7, 6.32, 30.25], [8.96, 6.39, 46.38], [1.28, 6.39, 45.26], [0.0, 7.67, 43.11], [0.0, 5.11, 43.11], [8.97, 6.39, 40.96], [1.28, 6.39, 39.93], [8.97, 6.39, 37.78], [1.29, 6.39, 36.76], [10.23, 7.68, 34.62], [0.01, 5.11, 34.59], [8.94, 6.4, 32.48], [1.1, 6.55, 31.39], [3.84, 6.39, 46.38], [6.4, 6.39, 45.26], [5.12, 7.67, 43.11], [5.12, 5.11, 43.11], [3.85, 6.39, 40.96], [6.4, 6.39, 39.93], [3.85, 6.39, 37.78], [6.41, 6.39, 36.76], [5.11, 7.66, 34.59], [5.12, 5.12, 34.59], [3.81, 6.36, 32.26], [6.5, 6.42, 31.3], [6.4, 3.83, 46.38], [8.96, 3.83, 45.26], [7.68, 5.11, 43.11], [7.68, 2.55, 43.11], [6.41, 3.83, 40.96], [8.96, 3.83, 39.93], [6.41, 3.83, 37.78], [8.97, 3.83, 36.76], [7.68, 5.11, 34.61], [7.69, 2.55, 34.62], [6.43, 3.83, 32.48], [8.87, 3.8, 31.3], [8.96, 1.27, 46.38], [1.28, 1.27, 45.26], [0.0, 2.55, 43.11], [0.0, 10.23, 43.11], [8.97, 1.27, 40.96], [1.28, 1.27, 39.93], [8.97, 1.27, 37.78], [1.29, 1.27, 36.76], [0.02, 2.57, 34.6], [10.24, 10.24, 34.62], [8.96, 1.28, 32.51], [1.27, 1.16, 31.41], [1.28, 3.83, 46.38], [3.84, 3.83, 45.26], [2.56, 5.11, 43.11], [2.56, 2.55, 43.11], [1.29, 3.83, 40.96], [3.84, 3.83, 39.93], [1.29, 3.83, 37.78], [3.85, 3.83, 36.76], [2.57, 5.11, 34.57], [2.56, 2.56, 34.6], [1.32, 3.87, 32.26], [4.02, 3.68, 31.39], [3.84, 1.27, 46.38], [6.4, 1.27, 45.26], [5.12, 2.55, 43.11], [5.12, 10.23, 43.11], [3.85, 1.27, 40.96], [6.4, 1.27, 39.93], [3.85, 1.27, 37.78], [6.41, 1.27, 36.76], [5.14, 2.55, 34.62], [5.13, 10.23, 34.62], [3.86, 1.28, 32.5], [6.44, 1.23, 31.3], [6.4, 8.95, 46.38], [8.96, 8.95, 45.26], [7.68, 10.23, 43.11], [7.68, 7.67, 43.11], [6.41, 8.95, 40.96], [8.96, 8.95, 39.93], [6.41, 8.95, 37.78], [8.97, 8.95, 36.76], [7.68, 10.23, 34.62], [7.68, 7.68, 34.62], [6.41, 8.95, 32.51], [8.92, 9.0, 31.3], [1.28, 8.95, 46.38], [3.84, 8.95, 45.26], [2.56, 10.23, 43.11], [2.56, 7.67, 43.11], [1.29, 8.95, 40.96], [3.84, 8.95, 39.93], [1.29, 8.95, 37.78], [3.85, 8.95, 36.76], [2.56, 10.23, 34.62], [2.57, 7.67, 34.6], [1.26, 8.95, 32.5], [3.86, 9.07, 31.41]], "relaxed_positions_A": [[8.83, 6.4, 7.38], [6.52, 3.85, 7.38], [5.66, 2.55, 8.62], [9.7, 7.69, 8.62], [2.56, 0.0, 9.01], [7.68, 5.13, 8.52], [1.32, 8.5, 9.4], [9.05, 3.71, 9.68], [6.3, 6.54, 9.67], [3.8, 1.75, 9.4], [8.67, 9.15, 9.69], [6.69, 1.09, 9.69], [6.23, 3.75, 10.22], [1.27, 1.06, 10.18], [9.13, 6.49, 10.22], [3.85, 9.19, 10.18], [7.54, 7.77, 10.91], [7.82, 2.48, 10.92], [2.59, 2.45, 11.11], [2.53, 7.8, 11.11], [5.23, 0.36, 11.03], [9.99, 4.84, 11.14], [10.13, 9.89, 11.03], [5.37, 5.4, 11.14], [9.19, 1.2, 12.11], [3.98, 3.89, 12.06], [6.17, 9.04, 12.11], [1.14, 6.35, 12.06], [3.57, 1.12, 12.39], [1.54, 9.12, 12.39], [6.74, 6.27, 12.47], [8.62, 3.98, 12.47], [3.92, 6.67, 12.36], [6.39, 1.57, 12.54], [8.97, 8.68, 12.54], [1.2, 3.57, 12.36], [2.56, 5.12, 13.25], [7.68, 0.0, 13.32], [9.9, 2.55, 13.64], [0.3, 7.68, 13.63], [5.46, 7.69, 13.64], [4.81, 2.56, 13.63], [7.68, 5.12, 14.02], [2.56, 0.0, 13.98], [6.35, 3.56, 14.77], [3.89, 8.68, 14.77], [1.23, 1.56, 14.77], [9.01, 6.68, 14.77], [6.68, 9.13, 14.89], [8.68, 1.11, 14.89], [3.56, 4.01, 14.89], [1.56, 6.23, 14.89], [1.11, 9.01, 15.22], [6.23, 6.35, 15.22], [4.01, 1.23, 15.22], [9.13, 3.89, 15.22], [2.56, 2.56, 16.22], [2.56, 7.68, 16.22], [7.68, 7.68, 16.22], [7.68, 2.56, 16.22], [0.0, 5.46, 16.22], [5.12, 9.9, 16.22], [5.12, 4.78, 16.22], [0.0, 0.34, 16.22], [4.01, 6.35, 17.22], [9.13, 9.01, 17.22], [1.11, 3.89, 17.22], [6.23, 1.23, 17.22], [8.68, 6.23, 17.55], [6.68, 4.01, 17.55], [1.56, 1.11, 17.55], [3.56, 9.13, 17.55], [9.01, 1.56, 17.67], [1.23, 6.68, 17.67], [3.89, 3.56, 17.67], [6.35, 8.68, 17.67], [7.68, 0.0, 18.44], [2.56, 5.12, 18.44], [4.78, 7.68, 18.78], [5.46, 2.56, 18.78], [0.34, 2.56, 18.78], [9.9, 7.68, 18.78], [2.56, 0.0, 19.12], [7.68, 5.12, 19.12], [1.23, 8.68, 19.89], [9.01, 3.56, 19.89], [6.35, 6.68, 19.89], [3.89, 1.56, 19.89], [1.56, 4.01, 20.01], [3.56, 6.23, 20.01], [8.68, 9.13, 20.01], [6.68, 1.11, 20.01], [6.23, 3.89, 20.34], [1.11, 1.23, 20.34], [9.13, 6.35, 20.34], [4.01, 9.01, 20.34], [7.68, 7.68, 21.34], [7.68, 2.56, 21.34], [2.56, 2.56, 21.34], [2.56, 7.68, 21.34], [5.12, 0.34, 21.34], [0.0, 4.78, 21.34], [0.0, 9.9, 21.34], [5.12, 5.46, 21.34], [9.13, 1.23, 22.34], [4.01, 3.89, 22.34], [6.23, 9.01, 22.34], [1.11, 6.35, 22.34], [3.56, 1.11, 22.67], [1.56, 9.13, 22.67], [6.68, 6.23, 22.67], [8.68, 4.01, 22.67], [3.89, 6.68, 22.79], [6.35, 1.56, 22.79], [9.01, 8.68, 22.79], [1.23, 3.56, 22.79], [2.56, 5.12, 23.51], [7.68, -0.0, 23.54], [9.92, 2.56, 23.91], [0.35, 7.69, 23.91], [5.44, 7.68, 23.91], [4.77, 2.55, 23.91], [7.68, 5.12, 24.31], [2.56, 10.24, 24.24], [6.32, 3.58, 25.18], [3.87, 8.68, 24.99], [1.25, 1.56, 24.99], [9.04, 6.66, 25.18], [6.67, 9.13, 25.11], [8.69, 1.11, 25.11], [3.5, 3.99, 25.06], [1.62, 6.25, 25.06], [1.08, 9.02, 25.43], [6.25, 6.36, 25.48], [4.04, 1.21, 25.43], [9.11, 3.88, 25.48], [2.64, 2.48, 26.56], [2.48, 7.76, 26.56], [7.65, 7.85, 26.4], [7.71, 2.39, 26.4], [0.24, 5.41, 26.37], [5.07, 9.91, 26.49], [4.89, 4.82, 26.37], [0.05, 0.33, 26.49], [3.98, 6.41, 27.41], [8.94, 9.19, 27.34], [1.14, 3.82, 27.41], [6.42, 1.05, 27.34], [1.51, 1.15, 27.77], [3.61, 9.09, 27.77], [8.98, 1.67, 27.98], [1.22, 6.55, 27.79], [3.9, 3.69, 27.79], [6.38, 8.57, 27.98], [7.68, 10.24, 28.61], [2.56, 5.12, 28.73], [4.67, 7.75, 28.91], [0.46, 2.49, 28.91], [1.43, 3.92, 30.14], [3.7, 6.31, 30.14], [8.96, 6.4, 46.31], [1.28, 6.4, 45.18], [0.0, 7.68, 43.04], [0.0, 5.11, 43.04], [8.96, 6.4, 40.89], [1.28, 6.4, 39.86], [8.96, 6.4, 37.71], [1.28, 6.4, 36.68], [10.22, 7.68, 34.53], [0.01, 5.1, 34.5], [8.93, 6.41, 32.39], [1.11, 6.55, 31.33], [3.84, 6.4, 46.31], [6.4, 6.4, 45.18], [5.12, 7.68, 43.04], [5.12, 5.11, 43.04], [3.84, 6.4, 40.89], [6.4, 6.4, 39.86], [3.84, 6.4, 37.71], [6.4, 6.4, 36.68], [5.11, 7.66, 34.51], [5.12, 5.13, 34.5], [3.82, 6.37, 32.16], [6.5, 6.42, 31.17], [6.4, 3.84, 46.31], [8.96, 3.84, 45.18], [7.68, 5.12, 43.04], [7.68, 2.55, 43.04], [6.4, 3.84, 40.89], [8.96, 3.84, 39.86], [6.4, 3.84, 37.71], [8.96, 3.84, 36.68], [7.68, 5.12, 34.53], [7.69, 2.55, 34.53], [6.43, 3.82, 32.39], [8.87, 3.81, 31.17], [8.96, 1.28, 46.31], [1.28, 1.28, 45.18], [0.0, 2.56, 43.04], [0.0, 10.23, 43.04], [8.96, 1.28, 40.89], [1.28, 1.28, 39.86], [8.96, 1.28, 37.71], [1.28, 1.28, 36.68], [0.02, 2.58, 34.51], [10.23, 10.24, 34.53], [8.95, 1.27, 32.41], [1.28, 1.16, 31.3], [1.28, 3.84, 46.31], [3.84, 3.84, 45.18], [2.56, 5.12, 43.04], [2.56, 2.55, 43.04], [1.28, 3.84, 40.89], [3.84, 3.84, 39.86], [1.28, 3.84, 37.71], [3.84, 3.84, 36.68], [2.56, 5.12, 34.47], [2.55, 2.57, 34.51], [1.3, 3.86, 32.16], [4.01, 3.68, 31.33], [3.84, 1.28, 46.31], [6.4, 1.28, 45.18], [5.12, 2.56, 43.04], [5.12, 10.23, 43.04], [3.84, 1.28, 40.89], [6.4, 1.28, 39.86], [3.84, 1.28, 37.71], [6.4, 1.28, 36.68], [5.14, 2.55, 34.53], [5.13, 10.23, 34.53], [3.88, 1.27, 32.41], [6.45, 1.22, 31.16], [6.4, 8.96, 46.31], [8.96, 8.96, 45.18], [7.68, 10.24, 43.04], [7.68, 7.67, 43.04], [6.4, 8.96, 40.89], [8.96, 8.96, 39.86], [6.4, 8.96, 37.71], [8.96, 8.96, 36.68], [7.68, 10.24, 34.52], [7.68, 7.68, 34.53], [6.41, 8.96, 32.41], [8.91, 9.02, 31.16], [1.28, 8.96, 46.31], [3.84, 8.96, 45.18], [2.56, 10.24, 43.04], [2.56, 7.67, 43.04], [1.28, 8.96, 40.89], [3.84, 8.96, 39.86], [1.28, 8.96, 37.71], [3.84, 8.96, 36.68], [2.56, 10.24, 34.54], [2.57, 7.67, 34.51], [1.25, 8.96, 32.41], [3.85, 9.07, 31.3]], "largest_force_eV_per_A": 0.002}, "notes_on_the_results": {"known_limit": "Against measurements of liquid metals on crystals with a gap, this method's works of separation did worse than predicting no change. They are those of ideal, clean faces, and can be many times the measured ones, above all on diamond, SiC and nitrides. Where our DFT code holds a lanthanide's 4f shell in the core, it uses pslibrary's PAW files with an added f projector. That projector was set by agreement with VASP, so a repeat in VASP isn't wholly independent. ", "warnings": ["Alone, the slab of Lu₂O₃ has states deep in its gap, as a face that isn't fully reconstructed does. Its bare levels, the dipole and the work may therefore be far from a real surface's, and so may the line-up where the crystals hardly bond.", "ZrSiSe has few states at its Fermi level, which its faces, strain or doping can therefore move, and it's calculated without spin–orbit coupling."]}, "run_times": ["structure search with the learned potential PET-MAD and D3 (256 atoms): 682 s on 16 vCPUs (AMD EPYC).", "r²SCAN+rVV10 potentials and edges of a bulk crystal in our DFT code (40 atoms): 13 s on 16 vCPUs (AMD EPYC).", "HSE06 band edges of a bulk crystal in our DFT code (40 atoms): 102 s on 60 vCPUs (AMD EPYC).", "r²SCAN+rVV10 relaxation of a slab in our DFT code, 7 runs (160 to 256 atoms): 1,587 to 11,248 s each on 16 vCPUs (Intel Xeon).", "r²SCAN+rVV10 single point of a slab in our DFT code, 2 runs (256 atoms): 2,993 to 4,202 s each on 60 vCPUs (Intel Xeon).", "r²SCAN+rVV10 single point of a slab in our DFT code, 2 runs (160 atoms): 1,557 to 1,646 s each on 16 vCPUs (AMD EPYC, Intel Xeon).", "r²SCAN+rVV10 relaxation of a slab in our DFT code (96 atoms): 91 s on 16 vCPUs (Intel Xeon).", "r²SCAN+rVV10 single point of a slab in our DFT code (96 atoms): 267 s on 16 vCPUs (Intel Xeon)."]}